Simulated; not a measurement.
{"formula": "Ag2MgF8", "space_group": "P2_1/c", "property": "magnetic ground state among collinear orders", "method": {"name": "r²SCAN", "program": "dft", "known_error": "On insulators without a U in our tests, it told rightly whether a magnet has a net moment or is an antiferromagnet in 124 of 135, missed measured ordered moments by 0.4 μB on average, and gave an order to 9 of 22 that really have none. Its competing phases and elements may have used one too. Put on one zero, their energies agreed within 0.13 meV per atom in nine of ten, but about one magnetic run in fifty ended in another state."}, "notes": ["In our tests on oxides and fluorides of Cu or Ag that is beyond divalent, the gap in r²SCAN was typically 45 to 65% narrower than HSE06's, which may itself be too wide."], "structure": {"cell": {"a": 5.47, "b": 5.186, "c": 10.903, "beta": 108.99}, "sites": [["Ag", "4e", 0.3609, 0.2227, 0.3263], ["Mg", "2a", 0, 0, 0], ["F", "4e", 0.0601, 0.1381, 0.1795], ["F", "4e", 0.1585, 0.2013, 0.4425], ["F", "4e", 0.3334, 0.6908, 0.5306], ["F", "4e", 0.4389, 0.7305, 0.2871]], "relaxed_in": "r²SCAN", "starting_structure": "a guess, made by putting other elements into another crystal's structure, and relaxing or resizing it with learned potentials"}, "values": {"magnetic_order": "none", "kind_of_order_is_decided_in_this_method": true, "net_moment_μB_per_formula_unit": 0.0}, "ground_state": {"method": "r²SCAN", "program": "dft", "energy_above_hull_meV_per_atom": 0}, "notes_on_the_results": {"notes": ["No moments survive from a start with parallel spins."]}}